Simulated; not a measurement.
{"formula": "Fr2Ni3Se4", "space_group": "Fmmm", "property": "Bader charges", "method": {"name": "r²SCAN+rVV10, with Bader's analysis of the density", "program": "our DFT code", "known_error": "In our tests on over 100 crystals, our DFT code's and VASP's mean charges of an element differed by 0.01 e in the median, and by about 0.3 e at most, in perchlorates, where our DFT code's match a calculation with all the electrons."}, "notes": ["A Bader charge is not an oxidation state: in a salt it's usually smaller, and in an alloy it also counts how the atoms share the space.", "Our own script averages the atoms' charges, and gives any maximum of the density on a bond between two like atoms of a non-metal or metalloid to those atoms.", "The values leave out spin–orbit coupling.", "The remaining notes are on the crystal's structure and ground state.", "Nearly all the compounds of Fr from which the hull is built are copies of like elements' compounds, so a missing competing phase is likelier than usual."], "caution": "The crystal's structure or ground state is in some doubt; see the notes after the results.", "structure": {"cell": {"a": 6.196, "b": 10.572, "c": 14.85}, "sites": [["Fr", "8i", 0, 0, 0.339], ["Ni", "4a", 0, 0, 0], ["Ni", "8e", 0.25, 0.25, 0], ["Se", "16m", 0, 0.1675, 0.1014]], "relaxed_in": "r²SCAN+rVV10", "starting_structure": "a guess, made by putting other elements into another crystal's structure, with its cell estimated from like compounds, by learned potentials and a fit to DFT's volumes"}, "values": {"mean_charges_e": {"Fr": 0.78, "Ni": 0.34, "Se": -0.65}, "mean_basin_volumes_Å3": {"Fr": 39.7, "Ni": 14.9, "Se": 29.8}}, "ground_state": {"method": "r²SCAN+rVV10", "program": "our DFT code", "energy_above_hull_meV_per_atom": 0, "magnetic_order": "none"}, "notes_on_the_results": {"notes": ["The remaining notes are on the crystal's structure and ground state.", "At its size, the gap in r²SCAN+rVV10 is typically 20 to 40% too narrow, by our tests, and can be under half the real one."]}, "run_times": {"this_property": ["Our DFT code, r²SCAN+rVV10 single point with Bader charges (9 atoms, 192 k-points): 91 s on 4 vCPUs (Intel Xeon)."]}}